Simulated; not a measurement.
{"property": "nucleation of a metal on a surface: a small cluster, flat against heaped", "metal": "Co", "atoms": 4, "substrate": "α-cristobalite SiO₂(101) with 4.9 F per nm²", "series": ["Co clusters on α-cristobalite SiO₂(101) with 4.9 F per nm², by the number of atoms", "Clusters of 4 atoms on α-cristobalite SiO₂(101) with 4.9 F per nm², by the metal", "Clusters of 4 Co atoms, by the substrate"], "slab": "The slab was cut from the bulk crystal, with two sheets of tetrahedra. Its lowest layers are held at the bulk's places, and their cut bonds are capped with H. Its top was annealed with the learned potential PET-MAD-S 1.6, and r²SCAN+rVV10 then chose among several forms. Its cell has 104 atoms.", "method": "Plane-wave PAW DFT, with a dipole correction, a 2×2 k-mesh and 0.03 eV of Gaussian smearing, from which the energies are extrapolated to none. r²SCAN+rVV10 (cutoff 570 eV) chose the structures. PBEsol (510 eV) and rev-vdW-DF2 (510 eV) relaxed those again wherever they give a value, with no wider search. All are on r²SCAN+rVV10's lattice. HSE06+D3(BJ) (510 eV) gives single points on r²SCAN+rVV10's structures. In the DFT code each final energy had a search for lower electronic states with collinear spins, which doesn't try every magnetic order. There is no spin–orbit, zero-point or thermal term, and no vibrations were calculated. The free atom is in each method's lowest state, which needn't be the real atom's.", "search": "The learned potentials PET-MAD-S v1.6.0 and PET-OMat-S v1.0.0 (with D3) and a third one relaxed 450 random, grown and altered starts, and any that split or came within 4.3 Å of its periodic image was dropped. r²SCAN+rVV10 at 450 eV on a 1×1 k-mesh shifted off Γ began to relax 18 of their low structures, and went on with 9, of which 3 had the full settings. A potential also chose some of the relaxations' steps, but every structure here ends on DFT's own forces (at most 0.06 eV/Å, or 0.08 in the other relaxed methods).", "definitions": "A cluster is heaped if an atom sits on top of others, or stands over 1.2 Å above one and clearly further from the slab, so an upright one counts. Any other is called flat, and can be tilted, puckered or even three-dimensional. Either may be a saddle. One under which a bond of the slab has parted counts apart, as reacted. Reactions, alloying and defects weren't searched for. But for their difference, the energies are of the lower of flat and heaped, and a positive binding is a gain.", "known_errors": "This method missed our own marks against measurements. In r²SCAN+rVV10, dimers' binding on metals had a median error of 47% (0.09 eV; always guessing the measured median gives 34%), too strong in 6 of 14, with the right sign in 10 of 11 changes over 0.1 eV. Lone atoms' binding, nearly all on metals, had a median error of 26% (0.53 eV; always guessing the measured median gives 15%), too strong in 21 of 26, with the right sign in 48 of 62 changes over 0.1 eV. Whether the flat cluster of six is the lower gave the observed wetting in 50 of 59 pairs, and wrongly said 'wets' in 9 and 'does not wet' in 0, while guessing that metals alone are wetted gets 50. No nitride, silica or passivated face was among these. A search of twice the effort from another seed, on 25 random pairs of this sort, ended over 0.1 eV lower for 8 of 129 structures and as much higher for 1 (by at most 1.2 eV, or 11% of that one's binding against free atoms). It found 6 forms that the first hadn't, and missed 3. With a denser mesh (and a metal one layer thicker) or a wider sheet, the binding per atom of 12 clusters of four against free atoms moved by at most 0.09 eV (2%). Heaped less flat moved by at most 0.11 eV (10% of its mean size), but for one case whose new search missed the lowest heap, by 2.0 eV.", "doubts": ["Some of these results are doubtful; see the notes after them."], "note": "Its flat form's atoms differ in height by 1.1 Å, so that form isn't a level layer.", "energies_eV": {"heaped less flat, for the whole cluster (positive if flat is lower)": {"r²SCAN+rVV10": -0.27, "HSE06+D3(BJ)": 0.08}, "binding per atom, against lone adatoms": {"r²SCAN+rVV10": 1.86, "PBEsol": 2.7, "rev-vdW-DF2": 2.21, "HSE06+D3(BJ)": 1.3}, "binding of the last atom, against a lone adatom": {"r²SCAN+rVV10": 2.81, "PBEsol": 3.75, "rev-vdW-DF2": 3.01}, "energy per atom over the bulk metal": {"r²SCAN+rVV10": 2.75, "PBEsol": 2.96, "rev-vdW-DF2": 2.81}, "binding per atom, against free atoms": {"r²SCAN+rVV10": 2.14, "PBEsol": 2.86, "rev-vdW-DF2": 2.36, "HSE06+D3(BJ)": 1.38}, "binding against two clusters, of 2 and 2 atoms": {"r²SCAN+rVV10": 2.81, "PBEsol": 3.53, "rev-vdW-DF2": 3.07, "HSE06+D3(BJ)": 2.17}}, "agreement_on_the_sign": {"heaped less flat, for the whole cluster (positive if flat is lower)": "the methods disagree", "binding per atom, against lone adatoms": "all 4 methods agree"}, "changes_of_form": ["In PBEsol the flat cluster became heaped.", "In rev-vdW-DF2 the flat cluster became heaped."], "reacted_over_the_lowest_intact_in_r²SCAN+rVV10_eV": -0.55, "structures_in_r²SCAN+rVV10": {"surface_cell_ang": [[12.86, 0.0], [-2.05, 12.69]], "flat": {"shape": "planar", "raised_atoms": 0, "distances_between_neighbours_ang": [2.23, 2.24, 2.32, 2.35, 2.37], "each_atom's_nearest_in_the_slab_ang": ["O 1.96", "F 2.28", "F 3.04", "F 2.07, Si 2.33"], "heights_over_the_clean_slab's_highest_atom_but_H_ang": [0.28, 1.25, 1.37, 0.71], "largest_move_of_a_slab_atom_but_H_ang": 1.48, "bader_charge_e": 0.79, "atoms'_Hirshfeld_moments_muB": [1.8, 2.0, 2.3, 1.9], "moment_of_the_cell_muB": 8.0, "highest_filled_and_lowest_empty_level_on_the_mesh_from_the_vacuum_eV": [-4.26, -3.31], "binding_within_the_cluster_lifted_off_and_frozen_eV": 7.16, "binding_of_that_frozen_cluster_to_the_slab_eV": 1.12, "distance_to_its_periodic_image_ang": 9.3, "atoms_from_its_middle_ang": ["Co -0.20 0.87 -0.62", "Co 0.35 -1.07 0.35", "Co 1.75 0.82 0.47", "Co -1.91 -0.63 -0.19"], "nearest_slab_atoms_ang": ["O -0.77 1.73 -2.28", "F -3.50 -0.38 -1.51", "F 1.38 -2.72 -0.84", "Si -2.18 0.61 -2.15", "F 3.18 2.79 -1.36", "F -2.18 -3.47 -1.38", "Si 0.18 2.52 -3.32", "O 0.47 -1.44 -2.86", "O -1.86 -0.35 -3.45", "Si 1.70 -2.32 -2.36"]}, "heaped": {"shape": "three-dimensional", "raised_atoms": 1, "distances_between_neighbours_ang": [2.26, 2.28, 2.28, 2.28, 2.31, 2.33], "each_atom's_nearest_in_the_slab_ang": ["F 2.08", "Si 4.05", "O 1.99", "O 2.11"], "heights_over_the_clean_slab's_highest_atom_but_H_ang": [0.95, 2.33, 0.51, 0.19], "largest_move_of_a_slab_atom_but_H_ang": 1.64, "bader_charge_e": 0.92, "atoms'_Hirshfeld_moments_muB": [1.9, 2.2, 1.8, 1.9], "moment_of_the_cell_muB": 8.0, "highest_filled_and_lowest_empty_level_on_the_mesh_from_the_vacuum_eV": [-4.38, -3.34], "binding_within_the_cluster_lifted_off_and_frozen_eV": 7.08, "binding_of_that_frozen_cluster_to_the_slab_eV": 1.47, "distance_to_its_periodic_image_ang": 10.6, "atoms_from_its_middle_ang": ["Co -1.36 -0.31 -0.05", "Co 0.47 -0.05 1.34", "Co 0.18 1.28 -0.49", "Co 0.70 -0.92 -0.80"], "nearest_slab_atoms_ang": ["O 0.15 2.00 -2.34", "F -2.55 -0.39 -1.75", "O 1.30 -1.45 -2.76", "Si -1.25 0.77 -2.23", "F 2.44 -2.83 -1.01", "Si 2.68 -2.28 -2.47", "F -1.13 -3.43 -1.42", "Si 0.09 -1.38 -3.91", "O -0.81 -0.12 -3.58", "Si 1.16 2.65 -3.40"]}, "reacted": {"shape": "three-dimensional", "distances_between_neighbours_ang": [2.17, 2.18, 2.21, 2.21, 2.52, 2.57], "each_atom's_nearest_in_the_slab_ang": ["F 3.85", "F 2.18", "F 1.75", "O 2.14"], "heights_over_the_clean_slab's_highest_atom_but_H_ang": [2.03, 0.27, 0.4, 0.24], "slab_bonds_parted": {"F–Si": 1}, "largest_move_of_a_slab_atom_but_H_ang": 2.39, "bader_charge_e": 0.96, "atoms'_Hirshfeld_moments_muB": [2.3, 1.8, 1.8, 1.9], "moment_of_the_cell_muB": 8.0, "highest_filled_and_lowest_empty_level_on_the_mesh_from_the_vacuum_eV": [-4.81, -3.6], "distance_to_its_periodic_image_ang": 10.7, "atoms_from_its_middle_ang": ["Co 0.38 -0.40 1.29", "Co 1.17 0.68 -0.47", "Co -0.99 0.94 -0.34", "Co -0.57 -1.22 -0.49"], "nearest_slab_atoms_ang": ["F -2.44 1.86 -0.01", "O -0.71 -2.65 -2.08", "F 3.00 1.80 -0.83", "Si -0.44 0.69 -2.51", "O 0.52 -0.53 -3.14", "Si 0.32 -2.10 -3.26", "O -1.94 0.31 -3.16", "Si -1.96 -3.74 -2.18", "Si 3.36 2.47 -2.25"]}}, "states_in_HSE06+D3(BJ)": {"flat": {"moment_of_the_cell_muB": 8.0, "highest_filled_and_lowest_empty_level_on_the_mesh_from_the_vacuum_eV": [-4.78, -2.93]}, "heaped": {"moment_of_the_cell_muB": 8.0, "highest_filled_and_lowest_empty_level_on_the_mesh_from_the_vacuum_eV": [-4.54, -2.81]}, "clean slab": {"band_edges_from_the_vacuum_on_a_2x2_mesh_through_Gamma_eV": [-10.29, -2.06]}, "D3's_part_of_heaped_less_flat_which_can_jump_with_coordination_eV": 0.05}, "lone_adatom": {"binding_against_the_free_atom_eV": {"r²SCAN+rVV10": 0.28, "PBEsol": 0.16, "rev-vdW-DF2": 0.15, "HSE06+D3(BJ)": 0.08}, "in_r²SCAN+rVV10": {"each_atom's_nearest_in_the_slab_ang": ["O 2.28"], "heights_over_the_clean_slab's_highest_atom_but_H_ang": [0.57], "largest_move_of_a_slab_atom_but_H_ang": 0.1, "bader_charge_e": 0.09, "atoms'_Hirshfeld_moments_muB": [2.9], "moment_of_the_cell_muB": 3.0, "highest_filled_and_lowest_empty_level_on_the_mesh_from_the_vacuum_eV": [-4.56, -3.17]}}, "free_atom's_unpaired_electrons": {"r²SCAN+rVV10": 3.0, "PBEsol": 3.0, "rev-vdW-DF2": 3.0, "HSE06+D3(BJ)": 3.0}, "bulk_metal_cohesive_energy_eV": {"r²SCAN+rVV10": 4.89, "PBEsol": 5.82, "rev-vdW-DF2": 5.17}, "fcc_Co_over_the_hcp_that_is_the_reference_eV": {"r²SCAN+rVV10": -0.04, "PBEsol": 0.02, "rev-vdW-DF2": 0.02}, "clean_slab_in_r²SCAN+rVV10": {"band_edges_from_the_vacuum_on_a_2x2_mesh_through_Gamma_eV": [-9.39, -2.32]}, "other_runs": "Those of the lone adatom, the clean slab and the other references are in this pair's record of two atoms, and each smaller cluster's in its own.", "notes_on_the_results": {"doubts": ["With 3 and 4 Co a reacted structure lies lower in r²SCAN+rVV10, so the intact ones that the energies use are only metastable."]}, "run_times": ["relaxations with a learned potential, and not DFT, 5 runs (108 atoms): 1 to 16 s each on one shared H100.", "search for a cluster's structures on the learned potential PET-MAD-S v1.6.0 (108 atoms): 580 s on 8 vCPUs (Intel Xeon).", "search for a cluster's structures on the learned potential PET-OMat-S v1.0.0 (108 atoms): 783 s on 8 vCPUs (AMD EPYC).", "r²SCAN+rVV10 points of a first look at a cluster, in the DFT code, 7 runs (108 atoms): 180 to 520 s each on 8 vCPUs (AMD EPYC).", "r²SCAN+rVV10 points of a first look at a cluster (first steps chosen on PET-MAD-S v1.6.0, corrected to them), in the DFT code, 3 runs (108 atoms): 223 to 438 s each on 8 vCPUs (AMD EPYC).", "r²SCAN+rVV10 points of a first look at a cluster (first steps chosen on PET-OMat-S v1.0.0, corrected to them), in the DFT code, 8 runs (108 atoms): 310 to 525 s each on 8 vCPUs (AMD EPYC).", "r²SCAN+rVV10 points that relax a cluster, in the DFT code, 4 runs (108 atoms): 235 to 933 s each on 8 vCPUs (AMD EPYC).", "r²SCAN+rVV10 points that relax a cluster (first steps chosen on PET-OMat-S v1.0.0, corrected to them), in the DFT code, 3 runs (108 atoms): 750 to 1,502 s each on 8 vCPUs (AMD EPYC).", "r²SCAN+rVV10 points that relax a cluster (first steps chosen on PET-MAD-S v1.6.0, corrected to them), in the DFT code, 2 runs (108 atoms): 777 to 1,516 s each on 8 vCPUs (AMD EPYC).", "r²SCAN+rVV10 points that relax a cluster, with the search for lower states (first steps chosen on PET-OMat-S v1.0.0, corrected to them), in the DFT code (108 atoms): 946 s on 16 vCPUs (AMD EPYC).", "r²SCAN+rVV10 points that relax a cluster, with the search for lower states, in the DFT code, 2 runs (108 atoms): 1,043 to 1,207 s each on 16 vCPUs (AMD EPYC, Intel Xeon).", "PBEsol points that relax a cluster, with the search for lower states (first steps chosen on PET-OMat-S v1.0.0, corrected to them), in the DFT code (108 atoms): 964 s on 16 vCPUs (AMD EPYC).", "rev-vdW-DF2 points that relax a cluster, with the search for lower states (first steps chosen on PET-OMat-S v1.0.0, corrected to them), in the DFT code (108 atoms): 697 s on 16 vCPUs (AMD EPYC).", "HSE06+D3(BJ) single point of a cluster on its slab, with the search for lower states, in the DFT code (108 atoms): 206 s on one H200.", "r²SCAN+rVV10 single points of a cluster lifted off its slab, with the search for lower states, in the DFT code, 2 runs (4 atoms): 619 to 632 s each on 8 vCPUs (AMD EPYC).", "PBEsol points that relax a cluster, with the search for lower states, in the DFT code (108 atoms): 663 s on 16 vCPUs (AMD EPYC).", "rev-vdW-DF2 points that relax a cluster, with the search for lower states, in the DFT code (108 atoms): 626 s on 16 vCPUs (AMD EPYC).", "HSE06+D3(BJ) single point of a cluster on its slab, with the search for lower states, in the DFT code (108 atoms): 269 s on one H100."]}